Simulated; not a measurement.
{"material": "Pmn2₁ Cu₂HgSiS₄(110) on I4₁/a BaAu₂O₄(100)", "family": "junctions of semiconductors and insulators", "design": {"substrate": "BaAu2O4", "film": "Cu2HgSiS4", "fit": 1}, "method": "One abrupt interface between two stoichiometric slabs in vacuum, at 0 K, with the film strained to the substrate. Indices are on the axes of each space group's standard setting. Each crystal was relaxed beforehand in r²SCAN+rVV10 in VASP. The learned potential PET-MAD ranked its faces and endings, and with D3 chose the arrangement, and but for magnetic metals and some other magnets set the film's thinning and inner displacements and each slab's far face, which DFT holds as they are. r²SCAN+rVV10 in our DFT code (PAW, 480 eV, dipole correction) relaxed up to 6 Å on each side of the interface, and the same atoms of each slab alone, for up to three pairs of endings. The values are those of the pair with the highest work of separation less the cost of its two cuts, which is the potential's less what the bare slabs gain in DFT. Band edges are those of the unstrained bulk crystals in HSE06, plus any spin–orbit shift from r²SCAN in VASP, lined up by the atoms' potentials in each slab's middle, and followed to the interface along any field there.", "check_against_measurements": {"summary": "The valence offsets were compared with published measurements on 103 pairs, whatever face was measured, and the conduction offsets on 40, many of them derived from measured gaps. They were 0.91 and 0.93 eV off (root mean square). Half of the valence offsets were within 0.38 eV, but 19 missed by over 1 eV, and the worst by 3.9 eV. Sorted afterwards, those with a face that is said to be made neutral by a partly filled plane, or with a warning of a field, did no better than predicting no change, and those with a gap of over 6 eV were about 1.2 eV off. The work and the dipole are unchecked. About a fifth of the library was added after this comparison: most of its magnets, ordered alloys and semimetals, every crystal of over 24 atoms, and those with Pr, Nd or a noble gas.", "properties": {"valence offset": {"bar": "missed, with a mean error in a change of 0.92 eV, against a bar of 0.35 and 1.76 for predicting no change", "least_change_taken_as_resolved": "0.95 eV"}, "conduction offset": {"bar": "missed, with a mean error in a change of 0.70 eV, against a bar of 0.35 and 1.42 for predicting no change", "least_change_taken_as_resolved": "0.95 eV"}}}, "known_limit": "Our DFT code often warns that a k-mesh, which is shifted off Γ, lacks the crystal's symmetry. For 107 bulk crystals with that warning, the HSE06 gaps were within 0.1 eV of VASP's. Its effect on the slabs is untested.", "warnings": ["Nothing tests how far the two crystals would react in time, or whether this interface could be grown. Other faces, endings or oxygen contents can give very different values."], "caution": "Some of these results are doubtful; see the notes after them.", "substrate": {"formula": "BaAu2O4", "space_group": "I4_1/a", "lattice_lengths_A": [6.426, 6.426, 10.284], "face": "(100)", "cells_in_the_ending": 1, "outer_planes_before_relaxing": "O, AuO₂ at 0.7 Å, O at 1.3 Å, Ba₂Au₂ at 2.3 Å (the cut goes through a plane of O₂, and leaves it partly filled, with O)", "on_the_relaxed_bare_face": "each element's outermost atom lies at a depth of 0.0 Å for O, 0.1 Å for Au and 1.3 Å for Ba", "hse06_gap_eV": 3.01, "r2scan_rvv10_gap_without_spin_orbit_coupling_eV": 1.83, "spin_orbit_coupling_included": true, "bare_ionisation_energy_eV": 7.32, "bare_electron_affinity_eV": 4.32}, "film": {"formula": "Cu2HgSiS4", "space_group": "Pmn2_1", "lattice_lengths_A": [7.58, 6.42, 6.249], "face": "(110)", "cells_in_the_ending": 1, "outer_planes_before_relaxing": "HgS, CuS at 0.4 Å, CuS at 1.2 Å, SiS at 1.7 Å", "on_the_relaxed_bare_face": "each element's outermost atom lies at a depth of 0.0 Å for S, 0.6 Å for Hg, 0.9 Å for Cu and 1.6 Å for Si", "note": "The lattice lengths are the unstrained crystal's, and the bare levels the strained film's.", "hse06_gap_eV": 1.64, "r2scan_rvv10_gap_without_spin_orbit_coupling_eV": 0.74, "spin_orbit_coupling_included": true, "bare_ionisation_energy_eV": 5.8, "bare_electron_affinity_eV": 4.16}, "fit": "1 cell of Cu₂HgSiS₄(110) on 1 of BaAu₂O₄(100), with [001] along [010], in 66.1 Å² and 164 atoms; the film is strained by +3.5% and +2.8% in the plane and −2.9% along its normal", "values": {"valence_offset_eV": 0.77, "conduction_offset_eV": -0.59, "work_of_separation_J_per_m2": 1.55, "shortest_distance_across_A": 1.63, "interface_dipole_eV": -0.75, "alignment": "straddling (type I), with the lower conduction edge in Cu₂HgSiS₄ and the higher valence edge in Cu₂HgSiS₄"}, "standard_errors": {}, "definitions": {"valence_offset_eV": "The film's valence edge less the substrate's.", "conduction_offset_eV": "The film's conduction edge less the substrate's.", "work_of_separation_J_per_m2": "The energy to part the interface into two relaxed slabs, with the film still strained.", "shortest_distance_across_A": "The shortest distance between an atom of the substrate and one of the film.", "interface_dipole_eV": "How far joining raises the film's levels against the substrate's, from where a common vacuum level puts them."}, "search": ["the learned potential PET-MAD, with D3's dispersion, relaxed 96 placings of 3 pairs of endings, and has a work of separation of 1.62 J/m² for this one", "BaAu₂O₄ ends, before relaxing and in one cell of its face, in O, AuO₂ at 0.7 Å, O at 1.3 Å, Ba₂Au₂ at 2.3 Å (the cut goes through a plane of O₂, and leaves it partly filled, with O)", "Cu₂HgSiS₄ ends, before relaxing and in one cell of its face, in HgS, CuS at 0.4 Å, CuS at 1.2 Å, SiS at 1.7 Å"], "other_endings": ["in the same DFT with BaAu₂O₄ ending in AuO₂, O₂ at 0.8 Å, Ba₂Au₂ at 1.7 Å, O₂ at 2.7 Å (the cut goes through a plane of Au₂O₄, and leaves it partly filled, with AuO₂), which ranks 0.09 J/m² behind: valence offset +1.07 eV, conduction offset −0.30 eV, dipole −0.04 eV and work of separation 1.38 J/m², with a bare ionisation energy of 6.91 eV for BaAu₂O₄ and S–O nearest across (its joined cell's furthest atom, of Hg, moved 1.37 Å; less sure, for a field in a slab, next to no gap in the joined cell, states deep in a bare slab's gap, a rearranged joined cell and a rearranged bare slab)", "in the same DFT with BaAu₂O₄ ending in AuO₂, O₂ at 0.8 Å, Ba₂Au₂ at 1.7 Å, O₂ at 2.7 Å (the cut goes through a plane of Au₂O₄, and leaves it partly filled, with AuO₂), which ranks 0.31 J/m² behind: valence offset +0.95 eV, conduction offset −0.41 eV, dipole −0.19 eV and work of separation 1.19 J/m², with a bare ionisation energy of 6.94 eV for BaAu₂O₄ and Cu–O nearest across (its joined cell's furthest atom, of Hg, moved 1.36 Å; less sure, for a field in a slab, next to no gap in the joined cell, states deep in a bare slab's gap, a rearranged joined cell and the start of a reaction or of mixing)"], "bonding": "shortest distance across 1.63 Å (Si–O, the film's atom first); contacts within 1.17 times their covalent radii and 0.7 Å of both atoms' shortest: Si–O 1.5 per nm² at 1.63 Å, Cu–O 3.0 per nm² at 1.86–1.97 Å, S–Au 1.5 per nm² at 2.38 Å, Hg–Au 1.5 per nm² at 2.58 Å", "structure": {"cell_A": [[6.426, 0.0, 0.0], [0.0, 10.284, 0.0], [0.0, 0.0, 56.0]], "symbols": "O O Au O O Ba Ba Au Au O O O O Au Au O O O O Ba Ba Au Au O O O O Au Au O O O O Ba Ba Au Au O O O O Au Au O O O O Ba Ba Au Au O O O O Au Au O O O O Ba Ba Au Au O O O O Au Au O O O O Ba Ba Au Au O O Au O O Hg S Cu S Cu S Si S S Si S Cu S Cu S Hg Hg S Cu S Cu S Si S S Si S Cu S Cu S Hg Hg S Cu S Cu S Si S S Si S Cu S Cu S Hg Hg S Cu S Cu S Si S S Si S Cu S Cu S Hg Hg S Cu S Cu S Si S S Si S Cu S Cu S Hg", "substrate_atoms": 84, "positions_from_the_learned_potential_A": [[5.11, 4.58, 6.64], [4.98, 7.46, 6.7], [6.4, 6.02, 6.8], [1.28, 4.58, 6.84], [1.47, 7.35, 7.04], [0.04, 2.8, 8.0], [3.25, 5.45, 7.99], [1.49, 8.95, 8.16], [4.61, 8.67, 8.17], [1.51, 0.54, 8.94], [4.76, 7.2, 9.53], [2.24, 3.08, 9.66], [5.59, 4.65, 9.77], [3.2, 1.33, 9.69], [0.09, 6.41, 9.95], [4.19, 9.87, 9.77], [0.97, 8.21, 10.01], [4.91, 2.13, 10.4], [1.82, 5.62, 10.5], [3.2, 7.76, 11.5], [6.4, 0.08, 11.32], [4.83, 3.86, 11.42], [1.64, 3.85, 11.42], [4.71, 5.62, 12.37], [1.49, 2.09, 12.37], [5.48, 8.19, 12.92], [2.27, 9.8, 12.92], [0.0, 6.43, 13.03], [3.21, 1.29, 13.03], [0.95, 4.66, 13.14], [4.16, 3.05, 13.14], [1.72, 7.23, 13.69], [4.93, 0.48, 13.69], [6.43, 2.57, 14.64], [3.21, 5.14, 14.64], [1.61, 9.0, 14.64], [4.82, 9.0, 14.64], [1.49, 0.48, 15.59], [4.71, 7.23, 15.59], [2.27, 3.05, 16.13], [5.48, 4.66, 16.13], [3.21, 1.29, 16.24], [0.0, 6.43, 16.24], [4.16, 9.8, 16.36], [0.95, 8.19, 16.36], [4.93, 2.09, 16.9], [1.72, 5.62, 16.9], [3.21, 7.71, 17.85], [0.0, 0.0, 17.85], [4.82, 3.86, 17.85], [1.61, 3.86, 17.85], [4.71, 5.62, 18.8], [1.49, 2.09, 18.8], [5.48, 8.19, 19.34], [2.27, 9.8, 19.34], [0.0, 6.43, 19.46], [3.21, 1.29, 19.46], [0.95, 4.66, 19.57], [4.16, 3.05, 19.57], [1.72, 7.23, 20.12], [4.93, 0.48, 20.12], [6.42, 2.62, 20.98], [3.25, 5.15, 21.11], [1.58, 9.01, 21.06], [4.82, 9.01, 21.07], [1.38, 0.49, 21.98], [4.75, 7.27, 22.1], [2.14, 3.08, 22.54], [5.52, 4.74, 22.68], [3.11, 1.31, 22.57], [0.06, 6.48, 22.78], [4.07, 9.83, 22.74], [0.96, 8.26, 22.83], [4.84, 2.14, 22.97], [1.84, 5.74, 23.41], [3.17, 7.85, 24.29], [6.32, 0.34, 24.26], [5.07, 3.68, 24.33], [1.94, 3.96, 24.37], [1.72, 2.17, 25.2], [1.88, 9.72, 25.56], [3.2, 0.94, 25.64], [4.73, 2.29, 25.79], [4.53, 9.75, 26.17], [1.45, 10.17, 48.82], [5.49, 0.24, 49.36], [4.81, 8.57, 48.43], [2.7, 8.0, 48.97], [1.52, 3.64, 47.61], [5.82, 3.56, 48.23], [5.01, 1.66, 47.82], [2.83, 1.8, 47.77], [6.07, 7.08, 47.33], [1.78, 7.3, 47.16], [2.69, 5.37, 46.82], [5.01, 5.09, 46.74], [5.81, 0.91, 45.95], [1.71, 0.7, 46.02], [2.28, 8.75, 45.61], [4.86, 8.8, 45.6], [1.63, 4.39, 44.58], [5.49, 4.44, 44.59], [4.9, 2.2, 44.26], [2.59, 1.99, 44.26], [1.7, 8.0, 43.53], [5.82, 7.84, 43.36], [4.95, 5.87, 43.07], [2.81, 6.04, 42.95], [6.02, 1.14, 42.52], [1.74, 1.31, 42.4], [2.6, 9.63, 42.11], [4.91, 9.45, 41.94], [5.8, 5.19, 41.22], [1.69, 4.98, 41.2], [2.29, 2.74, 40.88], [4.85, 2.79, 40.86], [1.64, 8.7, 39.86], [5.5, 8.73, 39.83], [4.9, 6.5, 39.51], [2.59, 6.28, 39.5], [1.7, 2.01, 38.78], [5.82, 1.85, 38.61], [4.95, 10.17, 38.31], [2.81, 0.05, 38.19], [6.02, 5.44, 37.76], [1.74, 5.6, 37.64], [2.6, 3.64, 37.35], [4.91, 3.47, 37.18], [5.8, 9.49, 36.46], [1.69, 9.27, 36.44], [2.29, 7.04, 36.12], [4.85, 7.08, 36.11], [1.64, 2.71, 35.1], [5.5, 2.74, 35.07], [4.9, 0.51, 34.75], [2.59, 0.3, 34.74], [1.7, 6.31, 34.02], [5.82, 6.14, 33.85], [4.95, 4.18, 33.55], [2.81, 4.34, 33.43], [6.02, 9.73, 33.0], [1.74, 9.9, 32.89], [2.6, 7.94, 32.6], [4.91, 7.76, 32.43], [5.8, 3.5, 31.7], [1.69, 3.28, 31.68], [2.25, 1.03, 31.35], [4.83, 0.99, 31.18], [1.35, 6.77, 30.53], [5.42, 7.16, 30.38], [5.0, 5.0, 30.14], [2.67, 4.76, 29.97], [1.66, 0.3, 29.17], [5.83, 0.45, 28.84], [4.72, 9.23, 27.7], [2.93, 8.71, 28.73], [6.08, 4.08, 28.32], [1.78, 3.96, 28.14], [2.7, 2.09, 28.24], [4.94, 2.27, 27.77], [6.07, 7.59, 27.43], [1.41, 8.81, 27.12], [2.24, 5.15, 26.4], [5.55, 5.58, 26.0]], "relaxed_positions_A": [[5.11, 4.58, 6.64], [4.98, 7.46, 6.7], [6.4, 6.02, 6.8], [1.28, 4.58, 6.84], [1.47, 7.35, 7.04], [0.04, 2.8, 8.0], [3.25, 5.45, 7.99], [1.49, 8.95, 8.16], [4.61, 8.67, 8.17], [1.51, 0.54, 8.94], [4.76, 7.2, 9.53], [2.24, 3.08, 9.66], [5.59, 4.65, 9.77], [3.2, 1.33, 9.69], [0.09, 6.41, 9.95], [4.19, 9.87, 9.77], [0.97, 8.21, 10.01], [4.91, 2.13, 10.4], [1.82, 5.62, 10.5], [3.2, 7.76, 11.5], [6.4, 0.08, 11.32], [4.83, 3.86, 11.42], [1.64, 3.85, 11.42], [4.71, 5.62, 12.37], [1.49, 2.09, 12.37], [5.48, 8.19, 12.92], [2.27, 9.8, 12.92], [0.0, 6.43, 13.03], [3.21, 1.29, 13.03], [0.95, 4.66, 13.14], [4.16, 3.05, 13.14], [1.72, 7.23, 13.69], [4.93, 0.48, 13.69], [6.43, 2.57, 14.64], [3.21, 5.14, 14.64], [1.61, 9.0, 14.64], [4.82, 9.0, 14.64], [1.49, 0.48, 15.59], [4.71, 7.23, 15.59], [2.27, 3.05, 16.13], [5.48, 4.66, 16.13], [3.21, 1.29, 16.24], [0.0, 6.43, 16.24], [4.16, 9.8, 16.36], [0.95, 8.19, 16.36], [4.93, 2.09, 16.9], [1.72, 5.62, 16.9], [3.21, 7.71, 17.85], [0.0, 0.0, 17.85], [4.82, 3.86, 17.85], [1.61, 3.86, 17.85], [4.71, 5.62, 18.8], [1.49, 2.09, 18.8], [5.48, 8.19, 19.34], [2.27, 9.8, 19.34], [0.0, 6.43, 19.46], [3.21, 1.29, 19.46], [0.95, 4.66, 19.57], [4.16, 3.05, 19.57], [1.72, 7.23, 20.12], [4.93, 0.48, 20.12], [6.43, 2.63, 20.98], [3.25, 5.15, 21.1], [1.57, 9.01, 21.06], [4.82, 9.01, 21.06], [1.38, 0.49, 21.97], [4.75, 7.27, 22.1], [2.13, 3.07, 22.55], [5.51, 4.75, 22.68], [3.11, 1.31, 22.56], [0.05, 6.48, 22.77], [4.08, 9.83, 22.73], [0.96, 8.26, 22.82], [4.84, 2.14, 22.98], [1.84, 5.74, 23.4], [3.18, 7.84, 24.25], [6.33, 0.32, 24.23], [5.05, 3.68, 24.33], [1.95, 3.95, 24.37], [1.71, 2.16, 25.18], [1.88, 9.71, 25.56], [3.19, 0.94, 25.65], [4.7, 2.31, 25.79], [4.54, 9.76, 26.18], [1.44, 10.17, 48.82], [5.48, 0.24, 49.36], [4.8, 8.58, 48.43], [2.69, 8.01, 48.97], [1.52, 3.65, 47.61], [5.81, 3.57, 48.22], [5.0, 1.67, 47.82], [2.82, 1.81, 47.77], [6.06, 7.09, 47.33], [1.78, 7.3, 47.16], [2.68, 5.38, 46.81], [5.0, 5.1, 46.74], [5.8, 0.92, 45.94], [1.7, 0.71, 46.01], [2.27, 8.75, 45.61], [4.86, 8.81, 45.6], [1.62, 4.39, 44.58], [5.48, 4.44, 44.59], [4.89, 2.21, 44.26], [2.58, 2.0, 44.25], [1.69, 8.01, 43.53], [5.81, 7.84, 43.36], [4.95, 5.88, 43.07], [2.8, 6.04, 42.94], [6.01, 1.15, 42.52], [1.73, 1.32, 42.4], [2.59, 9.64, 42.11], [4.91, 9.46, 41.94], [5.8, 5.2, 41.21], [1.68, 4.98, 41.19], [2.28, 2.75, 40.88], [4.84, 2.79, 40.86], [1.63, 8.71, 39.85], [5.49, 8.74, 39.83], [4.89, 6.5, 39.5], [2.58, 6.29, 39.5], [1.69, 2.02, 38.77], [5.81, 1.86, 38.6], [4.95, 10.18, 38.31], [2.8, 0.06, 38.18], [6.01, 5.44, 37.76], [1.73, 5.61, 37.64], [2.59, 3.65, 37.35], [4.91, 3.47, 37.18], [5.8, 9.5, 36.45], [1.68, 9.28, 36.44], [2.28, 7.05, 36.12], [4.84, 7.09, 36.1], [1.63, 2.72, 35.1], [5.49, 2.75, 35.07], [4.89, 0.51, 34.75], [2.58, 0.3, 34.74], [1.69, 6.31, 34.02], [5.81, 6.15, 33.84], [4.95, 4.19, 33.55], [2.8, 4.35, 33.43], [6.01, 9.74, 33.0], [1.73, 9.91, 32.88], [2.59, 7.94, 32.59], [4.91, 7.77, 32.42], [5.8, 3.51, 31.7], [1.68, 3.29, 31.68], [2.25, 1.03, 31.35], [4.82, 1.01, 31.19], [1.38, 6.79, 30.53], [5.43, 7.14, 30.37], [5.0, 4.99, 30.11], [2.66, 4.75, 29.98], [1.65, 0.28, 29.16], [5.83, 0.45, 28.86], [4.73, 9.24, 27.71], [2.94, 8.7, 28.73], [6.08, 4.06, 28.31], [1.79, 3.97, 28.13], [2.7, 2.09, 28.27], [4.92, 2.26, 27.74], [6.07, 7.59, 27.44], [1.41, 8.81, 27.12], [2.25, 5.16, 26.4], [5.52, 5.58, 26.02]], "largest_force_eV_per_A": 0.033}, "notes_on_the_results": {"warnings": ["The slab of BaAu₂O₄ carries a field, by which its levels are put 0.23 eV lower at the interface than in its middle. The values are less sure for that.", "Alone, the slab of BaAu₂O₄ has states deep in its gap, as a face that isn't fully reconstructed does. Its bare levels, the dipole and the work may therefore be far from a real surface's, and so may the line-up where the crystals hardly bond.", "The joined cell has next to no gap in r²SCAN, so the offsets depend on how the states there are filled.", "The joined cell has rearranged, moving an atom of Si in Cu₂HgSiS₄ by 1.3 Å, and another search could end elsewhere.", "The crystals have begun to react or mix, and the values include that. These atoms have lost at least half of their shortest bonds to their own crystal, and are bonded to the other: 1 S of Cu₂HgSiS₄ (from Cu to Au).", "Alone, the slab of BaAu₂O₄ has rearranged, moving an atom of O by 1.4 Å, much as in the joined cell. Its bare levels are that slab's, and the work is measured against it."]}, "run_times": ["structure search with the learned potential PET-MAD and D3 (164 atoms): 687 s on 16 vCPUs (AMD EPYC).", "r²SCAN+rVV10 potentials and edges of a bulk crystal in our DFT code, 2 runs (14 to 16 atoms): 7 to 8 s each on 16 vCPUs (AMD EPYC).", "HSE06 band edges of a bulk crystal in our DFT code, 2 runs (14 to 16 atoms): 9 to 18 s each on 16 vCPUs (AMD EPYC, Intel Xeon).", "r²SCAN+rVV10 relaxation of a slab in our DFT code, 7 runs (80 to 164 atoms): 147 to 995 s each on 16 vCPUs (Intel Xeon).", "r²SCAN+rVV10 single point of a slab in our DFT code, 7 runs (80 to 164 atoms): 38 to 452 s each on 16 vCPUs (Intel Xeon)."]}